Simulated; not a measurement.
{"series": "O replaced by 2 Br (1/3 for each (1×1) cell), on bare (-111) faces of the class: oxide", "what_changes": "the material, and with it the slab's cell and thickness", "about": "These values are gathered from the members' own records, and the series may have further members that aren't given here. A pair of members is compared in the methods that have both. The methods disagree on it if two put it in opposite orders, each by more than any stated margin, and it's otherwise too close to tell if one is within that margin. Signs are counted likewise. A percentage is null where the mean size is within the margin. Agreement between methods doesn't show that they're right.", "quantities": [{"quantity": "the mean energy of O(surface) + 2 HBr(g) → 2 Br(surface) + H₂O(g), in eV", "methods_and_checks": ["r²SCAN+rVV10, on the lowest structures that a search on learned potentials and DFT's relaxations found. A mean or a change counts from the starting surface. RPBE, rev-vdW-DF2 and HSE06 are single points on the r²SCAN+rVV10 structures and lattice, and of those only rev-vdW-DF2 has dispersion. The cell keeps the untreated lattice, so a modified layer can be strained. Energies have no zero-point, thermal or spin–orbit terms, and none is a barrier. These values haven't been checked against measurements."], "members": [{"member": "bare monoclinic HfO₂(-111), at 0.8 per nm²", "note": "The added atoms lie on the surface, and break none of its back bonds.", "r²SCAN+rVV10": -2.49, "RPBE": -1.32, "rev-vdW-DF2": -2.11, "HSE06": -2.06}, {"member": "bare monoclinic ZrO₂(-111), at 0.8 per nm²", "note": "The added atoms lie on the surface, and break none of its back bonds.", "r²SCAN+rVV10": -2.54, "RPBE": -1.37, "rev-vdW-DF2": -2.17, "HSE06": -2.12}], "agreement": {"margin": 0.03, "all methods": {"on_each_member's_sign": {"agree": 2, "disagree": 0}, "on_each_pair's_order": {"agree": 1, "disagree": 0}}, "RPBE against r²SCAN+rVV10": {"on_each_member's_sign": {"agree": 2, "disagree": 0}, "on_each_pair's_order": {"agree": 1, "disagree": 0}, "mean_difference": 1.17, "mean_absolute_difference_as_percent_of_the_mean_size": 46.5, "mean_absolute_difference_in_changes_between_members_as_percent_of_their_mean_size": 0.0}, "rev-vdW-DF2 against r²SCAN+rVV10": {"on_each_member's_sign": {"agree": 2, "disagree": 0}, "on_each_pair's_order": {"agree": 1, "disagree": 0}, "mean_difference": 0.375, "mean_absolute_difference_as_percent_of_the_mean_size": 14.9, "mean_absolute_difference_in_changes_between_members_as_percent_of_their_mean_size": 20.0}, "HSE06 against r²SCAN+rVV10": {"on_each_member's_sign": {"agree": 2, "disagree": 0}, "on_each_pair's_order": {"agree": 1, "disagree": 0}, "mean_difference": 0.425, "mean_absolute_difference_as_percent_of_the_mean_size": 16.9, "mean_absolute_difference_in_changes_between_members_as_percent_of_their_mean_size": 20.0}}}, {"quantity": "the rise of the vacuum level over the slab's inside, in eV", "methods_and_checks": ["r²SCAN+rVV10, on the lowest structures that a search on learned potentials and DFT's relaxations found. A mean or a change counts from the starting surface. RPBE, rev-vdW-DF2 and HSE06 are single points on the r²SCAN+rVV10 structures and lattice, and of those only rev-vdW-DF2 has dispersion. The cell keeps the untreated lattice, so a modified layer can be strained. Energies have no zero-point, thermal or spin–orbit terms, and none is a barrier. These values haven't been checked against measurements."], "members": [{"member": "bare monoclinic HfO₂(-111), at 0.8 per nm²", "r²SCAN+rVV10": 0.41, "RPBE": 0.41, "rev-vdW-DF2": 0.37, "HSE06": 0.41}, {"member": "bare monoclinic ZrO₂(-111), at 0.8 per nm²", "r²SCAN+rVV10": 0.45, "RPBE": 0.46, "rev-vdW-DF2": 0.41, "HSE06": 0.45}], "agreement": {"margin": 0.03, "all methods": {"on_each_member's_sign": {"agree": 2, "disagree": 0}, "on_each_pair's_order": {"agree": 1, "disagree": 0}}, "RPBE against r²SCAN+rVV10": {"on_each_member's_sign": {"agree": 2, "disagree": 0}, "on_each_pair's_order": {"agree": 1, "disagree": 0}, "mean_difference": 0.005, "mean_absolute_difference_as_percent_of_the_mean_size": 1.2, "mean_absolute_difference_in_changes_between_members_as_percent_of_their_mean_size": 25.0}, "rev-vdW-DF2 against r²SCAN+rVV10": {"on_each_member's_sign": {"agree": 2, "disagree": 0}, "on_each_pair's_order": {"agree": 1, "disagree": 0}, "mean_difference": -0.04, "mean_absolute_difference_as_percent_of_the_mean_size": 9.3, "mean_absolute_difference_in_changes_between_members_as_percent_of_their_mean_size": 0.0}, "HSE06 against r²SCAN+rVV10": {"on_each_member's_sign": {"agree": 2, "disagree": 0}, "on_each_pair's_order": {"agree": 1, "disagree": 0}, "mean_difference": 0.0, "mean_absolute_difference_as_percent_of_the_mean_size": 0.0, "mean_absolute_difference_in_changes_between_members_as_percent_of_their_mean_size": 0.0}}}]}